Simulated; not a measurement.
{"property": "how strain changes a point defect's energies", "host": "α-Al2O3", "formula": "Al2O3", "defect": "Cl on a site of O paired with Si on a site of Al", "symbol": "Cl_O–Si_Al", "method": "Plane-wave PAW DFT, in a supercell of 190 sites with one k-point away from Γ, Gaussian smearing of 0.01 eV and no symmetry, at 0 K and without vibrations, dispersion or spin–orbit coupling. Each charge starts from its own lowest site, structure and spin, which a search of many sites, rebonded shapes and random moves had found in r²SCAN and HSE06, without strain and with an older build. HSE06 relaxed the atoms to 0.005 eV/Å without strain, and to 0.01 at each strain of the series. DD-r²SCAN and r²SCAN each moved the atoms again, without strain. Each method has its own lattice and elastic constants, and its cutoff's middle is 510 eV in HSE06, 570 eV in DD-r²SCAN and 570 eV in r²SCAN. DD-r²SCAN is a dielectric-dependent global hybrid on r²SCAN, whose 32.2% of exact exchange is the inverse of r²SCAN's optical permittivity. G₀W₀ gives only the slope of the host's gap, on r²SCAN's orbitals and lattice and among 4×4×4 k-points. Each relaxed cell was searched for lower electronic states, with an open shell's net spin held. A strained one starts from the unstrained structure and magnetic order, so another form may come lower under strain. Dipoles come from the stress less the perfect supercell's, averaged over the defect's own symmetry. Charged formation energies have Kumagai and Oba's correction, with r²SCAN's static permittivity and its slope in the strain. Their dipoles take the band edge's own slope, in place of the program's estimated offset.", "known_error": "Against measurements, and as a share of their mean size, HSE06 missed the volumes of 12 dopants in Si, Ge, GaAs and diamond by 20% on average, the pressure shifts of 16 levels in Si, Ge, GaAs and InP by 19%, and the traceless dipoles of 6 defects in Si and diamond by 26%, with every clear sign right. Most of those levels' shifts are largely the band's own. No other host was checked, and so no oxide or nitride.", "definitions": "Strain and stress are positive in tension. The conventional cell's a lies along x and its b in the plane of x and y, and tensors are listed as xx, yy, zz, yz, xz and xy. The elastic dipole is minus the formation energy's slope in the strain, with the atoms' chemical potentials fixed. The relaxation volume is that energy's slope in the pressure, where 1 Å³ is 6.24 meV/GPa. It's the crystal's change of volume at a fixed number of sites. An atom's listed neighbours are only its nearest, and may leave out bonds that are over about a tenth longer. A charged defect's values depend on where its electrons go, and have the Fermi level tied to the valence band's top unless they name the conduction band. Where a strain splits either edge, dipoles and slopes take its mean, while the series takes the highest valence state and the lowest conduction one. Under biaxial strain the crystal is a film on the named plane with a free face, and under uniaxial stress a bar along the named direction with free sides, both by linear elasticity. Slopes are for the printed orientation under each equivalent plane or direction. The series takes at each sign the one that lowers the energy most, as if the defect could turn. Each charge is oriented and turned by itself, so the difference of two charges' printed slopes needn't be a level's. The values hold only for the printed form and its copies under the host's symmetry. Any form on an unlike site or along an unlike bond wasn't strained, though it can lie close in energy and have slopes of the other sign.", "notes": ["At the charge +2: In the search this pair lay above its separated parts at every Fermi level, so it isn't bound, and would last only while they can't move.", "By the search it can also take the charge -2, at which it wasn't strained.", "All the methods share a supercell and k-point that needn't have the host's symmetry. Where an unpaired electron has nearly equal orbitals to choose from, that can pick one or turn the dipole."], "host_crystal": {"space_group": "R-3c", "a_b_c_Å": {"HSE06": [4.753, 4.753, 12.98], "DD-r²SCAN": [4.719, 4.719, 12.89], "r²SCAN": [4.759, 4.759, 12.996]}, "volume_per_atom_Å3": {"HSE06": 8.46, "DD-r²SCAN": 8.29, "r²SCAN": 8.5}, "bulk_modulus_GPa": {"HSE06": 258, "DD-r²SCAN": 277, "r²SCAN": 255}, "elastic_constants_in_HSE06_GPa": {"C11": 500, "C12": 166, "C13": 121, "C14": 21, "C24": -21, "C33": 503, "C44": 150, "C56": 21, "C66": 167}, "band_gap_eV": {"HSE06": 8.17, "DD-r²SCAN": 10.51, "r²SCAN": 7.15}, "gap_under_pressure_meV_per_GPa": {"HSE06": 51.3, "DD-r²SCAN": 50.2, "r²SCAN": 49.6, "G₀W₀": 56.8}, "dipole_to_add_per_unit_charge_for_the_conduction_band_in_HSE06_eV": [17.6, 17.6, 5.3, 0.0, 0.0, 0.0]}, "states": [{"charge": 2, "net_spin_μB": 0, "structure_in_HSE06": {"point_group_within_0.1_Å": "1", "in_words": "One Si has 5 O at 1.68 to 1.89 Å and 1 Cl at 2.12 Å, and lies 0.37 Å from a site of Al, which in the perfect crystal has 6 neighbours at a mean 1.91 Å. One Cl has 1 Si at 2.12 Å and 3 Al at 2.15 to 2.28 Å, and lies 0.18 Å from a site of O, which in the perfect crystal has 4 neighbours at a mean 1.91 Å. The host's other largest moves are Al by 0.35 Å.", "nearest_atoms_Å": ["Si -0.91 0.00 -0.53", "Cl 0.91 0.00 0.53", "O -2.16 -0.05 -1.66", "O -1.41 1.36 0.41", "O -1.52 -1.31 0.43", "O -0.01 1.19 -1.62", "O 0.03 -1.23 -1.61", "Al 1.88 1.63 1.55", "Al 1.80 -1.52 -0.88", "Al 1.84 -1.48 2.00"]}, "Bader_charges_and_volumes_in_HSE06": "Si +3.29 e and 2.6 Å³; Cl -0.92 e and 15.9 Å³; the perfect host's Al +2.59 e and 3.1 Å³; the perfect host's O -1.72 e and 12.0 Å³", "elastic_dipole_eV": {"HSE06": [11.7, 9.8, 27.1, 4.1, 7.2, 0.1], "DD-r²SCAN": [12.5, 10.5, 28.2, 4.4, 7.6, 0.0], "r²SCAN": [12.1, 10.2, 27.6, 4.1, 7.1, 0.1]}, "relaxation_volume_Å3": {"HSE06": 10.3, "DD-r²SCAN": 10.1, "r²SCAN": 10.7}, "relaxation_volume_with_the_Fermi_level_at_the_conduction_band_Å3": {"HSE06": 26.7, "DD-r²SCAN": 26.2, "r²SCAN": 26.6}, "slopes_of_the_formation_energy": {"meV_per_%_of_biaxial_strain": {"(0 0 1)": {"HSE06": -85, "DD-r²SCAN": -94, "r²SCAN": -92}}, "meV_per_%_of_strain_under_uniaxial_stress": {"[1 0 0]": {"HSE06": -34, "DD-r²SCAN": -38, "r²SCAN": -37}, "[0 1 0]": {"HSE06": -38, "DD-r²SCAN": -43, "r²SCAN": -41}, "[1 1 0]": {"HSE06": -16, "DD-r²SCAN": -19, "r²SCAN": -19}}}}, {"charge": 0, "net_spin_μB": 0, "structure_in_HSE06": {"point_group_within_0.1_Å": "1", "in_words": "One Si lies between the sites, with 3 O at 1.71 to 1.73 Å and 1 Al at 2.32 Å. One Cl has 3 Al at 2.12 to 2.21 Å, and lies on a site of O, which in the perfect crystal has 4 neighbours at a mean 1.91 Å. A site of Al, which in the perfect crystal has 6 neighbours at a mean 1.91 Å, is empty, with 3 O at 1.82 to 1.93 Å, 1 Cl at 1.89 Å and 2 O at 2.14 to 2.17 Å from its middle.", "nearest_atoms_Å": ["Si 0.22 0.43 1.35", "Cl -0.45 -0.86 -1.27", "O 0.97 1.86 0.78", "O 1.13 -0.93 0.84", "O -1.45 0.35 0.87", "Al -2.39 -0.98 -0.42", "Al 0.33 -2.50 -2.39", "O -0.50 1.78 -1.57", "O 1.81 0.45 -1.57", "Al 0.34 0.58 -2.75", "Al 0.24 0.44 3.67"]}, "Bader_charges_and_volumes_in_HSE06": "Si +1.79 e and 7.3 Å³; Cl -0.89 e and 17.0 Å³", "elastic_dipole_eV": {"HSE06": [34.5, 30.0, 27.4, -0.9, -7.6, 0.0], "DD-r²SCAN": [36.6, 31.8, 28.7, -0.8, -8.1, 0.0], "r²SCAN": [34.6, 29.9, 27.3, -0.8, -7.6, -0.1]}, "relaxation_volume_Å3": {"HSE06": 19.0, "DD-r²SCAN": 18.7, "r²SCAN": 19.1}, "slopes_of_the_formation_energy": {"meV_per_%_of_biaxial_strain": {"(0 0 1)": {"HSE06": -513, "DD-r²SCAN": -546, "r²SCAN": -516}}, "meV_per_%_of_strain_under_uniaxial_stress": {"[1 0 0]": {"HSE06": -211, "DD-r²SCAN": -225, "r²SCAN": -214}, "[0 1 0]": {"HSE06": -152, "DD-r²SCAN": -163, "r²SCAN": -154}, "[1 1 0]": {"HSE06": -176, "DD-r²SCAN": -189, "r²SCAN": -178}}}}, {"charge": -1, "net_spin_μB": 1, "structure_in_HSE06": {"point_group_within_0.04_Å": "1", "in_words": "One Si lies between the sites, with 2 O at 1.84 to 1.87 Å, 1 O at 2.02 Å and 1 Al at 2.48 Å. One Cl has 3 Al at 2.13 to 2.22 Å, and lies on a site of O, which in the perfect crystal has 4 neighbours at a mean 1.91 Å. A site of Al, which in the perfect crystal has 6 neighbours at a mean 1.91 Å, is empty, with 1 Cl at 1.91 Å and 5 O at 2.03 to 2.21 Å from its middle. The host's other largest moves are O by 0.36 Å, Al by 0.34 Å and Al by 0.33 Å. The largest moments, in μB, are 0.47 on Si.", "nearest_atoms_Å": ["Si 0.25 0.47 1.08", "Cl -0.48 -0.89 -1.14", "O 1.12 2.08 0.92", "O 1.26 -1.09 0.94", "O -1.76 0.27 0.99", "Al 0.33 -2.51 -2.26", "Al -2.43 -0.96 -0.26", "O -0.49 1.80 -1.46", "O 1.81 0.43 -1.44", "Al 0.34 0.57 -2.60", "Al 0.23 0.44 3.56"]}, "Bader_charges_and_volumes_in_HSE06": "Si +1.06 e and 10.9 Å³; Cl -0.92 e and 16.9 Å³", "elastic_dipole_eV": {"HSE06": [47.4, 38.0, 24.5, -0.2, -7.2, 1.2], "DD-r²SCAN": [49.7, 40.0, 26.2, -0.2, -7.7, 1.2], "r²SCAN": [47.1, 38.2, 24.5, -0.3, -7.2, 1.0]}, "relaxation_volume_Å3": {"HSE06": 22.5, "DD-r²SCAN": 22.1, "r²SCAN": 22.7}, "relaxation_volume_with_the_Fermi_level_at_the_conduction_band_Å3": {"HSE06": 14.3, "DD-r²SCAN": 14.1, "r²SCAN": 14.7}, "slopes_of_the_formation_energy": {"meV_per_%_of_biaxial_strain": {"(0 0 1)": {"HSE06": -736, "DD-r²SCAN": -771, "r²SCAN": -737}}, "meV_per_%_of_strain_under_uniaxial_stress": {"[1 0 0]": {"HSE06": -319, "DD-r²SCAN": -335, "r²SCAN": -318}, "[0 1 0]": {"HSE06": -203, "DD-r²SCAN": -214, "r²SCAN": -208}, "[1 1 0]": {"HSE06": -252, "DD-r²SCAN": -266, "r²SCAN": -254}}}}], "levels": [{"transition": "(+2/0)", "notes": ["These charges' lowest forms are different centres, on unlike sites, along unlike axes or with their parts exchanged. So this level and its shifts hold only if the defect can move from one to the other."], "above_the_valence_band_eV": {"HSE06": 6.11, "DD-r²SCAN": 7.41, "r²SCAN": 5.3}, "growth_of_its_distance_from_the_valence_band_meV_per_GPa": {"HSE06": 27, "DD-r²SCAN": 27, "r²SCAN": 26}, "growth_of_its_distance_from_the_conduction_band_meV_per_GPa": {"HSE06": 24, "DD-r²SCAN": 23, "r²SCAN": 23}}, {"transition": "(0/-1)", "above_the_valence_band_eV": {"HSE06": 7.24, "DD-r²SCAN": 8.46, "r²SCAN": 6.35}, "growth_of_its_distance_from_the_valence_band_meV_per_GPa": {"HSE06": 22, "DD-r²SCAN": 22, "r²SCAN": 22}, "growth_of_its_distance_from_the_conduction_band_meV_per_GPa": {"HSE06": 29, "DD-r²SCAN": 29, "r²SCAN": 27}}], "agreement_of_the_methods": "Each of the defect's volumes and slopes has 3 methods. Of the 21 that aren't close to zero, they agree on every sign, and their range is a median 5% of the largest size. They agree on the order of the charges' volumes.", "series_in_HSE06": {"hydrostatic_pressure": {"volume_change_%": [-1.5, 0.0, 1.5], "pressure_GPa": [3.99, 0.0, -3.74], "band_gap_eV": [8.369, 8.17, 7.973], "charge_+2": {"change_in_formation_energy_meV": [251, 0, -246], "the_same_at_the_conduction_band_meV": [649, 0, -640], "mean_distance_from_Si_to_its_4_nearest_O_Å": [1.747, 1.752, 1.757], "mean_distance_from_Cl_to_its_1_nearest_Si_Å": [2.102, 2.115, 2.129]}, "charge_0": {"change_in_formation_energy_meV": [459, 0, -456], "mean_distance_from_Si_to_its_3_nearest_O_Å": [1.716, 1.72, 1.723], "mean_distance_from_Cl_to_its_3_nearest_Al_Å": [2.143, 2.155, 2.167]}, "charge_-1": {"change_in_formation_energy_meV": [546, 0, -541], "mean_distance_from_Si_to_its_3_nearest_O_Å": [1.895, 1.906, 1.918], "mean_distance_from_Cl_to_its_3_nearest_Al_Å": [2.149, 2.161, 2.173]}, "(+2/0)_between_different_centres_above_the_valence_band_eV": [6.211, 6.107, 6.002], "(0/-1)_above_the_valence_band_eV": [7.322, 7.235, 7.15]}, "biaxial_strain_on_(0 0 1)": {"strain_%": [-2.0, -1.0, 0.0, 1.0, 2.0], "stress_GPa": [-13.01, -6.29, 0.0, 5.88, 11.37], "volume_change_per_unit_strain": 1.52, "band_gap_eV": [8.594, 8.408, 8.17, 7.843, 7.519], "rise_of_the_valence_top_beyond_its_mean_slope_meV": [222, 88, 0, -2, -6], "charge_+2": {"change_in_formation_energy_meV": [619, 260, 0, -85, -174], "the_same_at_the_conduction_band_meV": [1467, 736, 0, -739, -1475], "mean_distance_from_Si_to_its_4_nearest_O_Å": [1.742, 1.747, 1.752, 1.757, 1.762], "mean_distance_from_Cl_to_its_1_nearest_Si_Å": [2.088, 2.101, 2.115, 2.129, 2.145]}, "charge_0": {"change_in_formation_energy_meV": [1011, 509, 0, -517, -1043], "mean_distance_from_Si_to_its_3_nearest_O_Å": [1.704, 1.712, 1.72, 1.726, 1.732], "mean_distance_from_Cl_to_its_3_nearest_Al_Å": [2.133, 2.144, 2.155, 2.167, 2.179]}, "charge_-1": {"change_in_formation_energy_meV": [1241, 646, 0, -734, -1469], "mean_distance_from_Si_to_its_3_nearest_O_Å": [1.86, 1.882, 1.906, 1.931, 1.956], "mean_distance_from_Cl_to_its_3_nearest_Al_Å": [2.137, 2.149, 2.161, 2.174, 2.188]}, "(+2/0)_between_different_centres_above_the_valence_band_eV": [6.303, 6.231, 6.107, 5.891, 5.672], "(0/-1)_above_the_valence_band_eV": [7.465, 7.372, 7.235, 7.018, 6.809]}, "uniaxial_stress_along_[1 0 0]_unless_another_is_named": {"strain_%": [-1.0, 0.0, 1.0], "stress_GPa": [-4.3, 0.0, 4.23], "volume_change_per_unit_strain": 0.53, "band_gap_eV": [8.242, 8.17, 8.053], "rise_of_the_valence_top_beyond_its_mean_slope_meV": [40, 0, 0], "charge_+2": {"direction": ["[1 1 0]", null, "[0 1 0]"], "change_in_formation_energy_meV": [96, 0, -38], "the_same_at_the_conduction_band_meV": [241, 0, -272], "mean_distance_from_Si_to_its_4_nearest_O_Å": [1.749, 1.752, 1.753], "mean_distance_from_Cl_to_its_1_nearest_Si_Å": [2.113, 2.115, 2.115]}, "charge_0": {"direction": ["[0 1 0]", null, "[1 0 0]"], "change_in_formation_energy_meV": [150, 0, -212], "mean_distance_from_Si_to_its_3_nearest_O_Å": [1.717, 1.72, 1.722], "mean_distance_from_Cl_to_its_3_nearest_Al_Å": [2.153, 2.155, 2.161]}, "charge_-1": {"direction": ["[0 1 0]", null, "[1 0 0]"], "change_in_formation_energy_meV": [155, 0, -328], "mean_distance_from_Si_to_its_3_nearest_O_Å": [1.901, 1.906, 1.921], "mean_distance_from_Cl_to_its_3_nearest_Al_Å": [2.161, 2.161, 2.169]}, "(+2/0)_between_different_centres_above_the_valence_band_eV": [6.134, 6.107, 6.021], "(0/-1)_above_the_valence_band_eV": [7.24, 7.235, 7.118]}}, "run_times": ["HSE06 relaxation and search for lower states of the perfect supercell, in the DFT code (190 atoms): 35 s on one H200.", "HSE06 relaxation and search for lower states, in the DFT code, 3 runs (190 atoms): 26 to 35 s each on one H100.", "HSE06 relaxations and searches for lower states under strain of the perfect supercell, in the DFT code (190 atoms): 43 s on one H100.", "HSE06 relaxations and searches for lower states under strain of the perfect supercell, in the DFT code, 4 runs (190 atoms): 38 to 74 s each on one H200.", "HSE06 relaxations and searches for lower states under strain, in the DFT code, 3 runs (190 atoms): 158 to 203 s each on one H100.", "DD-r²SCAN relaxation and search for lower states of the perfect supercell, in the DFT code (190 atoms): 36 s on one H200.", "DD-r²SCAN relaxation and search for lower states, in the DFT code, 3 runs (190 atoms): 36 to 44 s each on one H100.", "r²SCAN relaxation and search for lower states of the perfect supercell, in the DFT code (190 atoms): 118 s on 8 vCPUs (AMD EPYC).", "r²SCAN relaxation and search for lower states, in the DFT code, 3 runs (190 atoms): 116 to 226 s each on 8 vCPUs (AMD EPYC 9755)."]}